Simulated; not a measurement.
{"material": "amorphous Al₄₈Ta₂₈Si₂₄ oxide", "family": "silicate, aluminate and oxynitride glasses", "design": {"Al": 48, "Mg": 0, "Sr": 0, "La": 0, "Y": 0, "Sc": 0, "Ta": 28, "Ti": 0, "nitrogen": 0}, "nominal_atomic_percent": {"Al": 16.55, "Ta": 9.65, "Si": 8.28, "O": 65.52}, "method": "One small cell of this glass, which a learned potential quenched from the melt. r²SCAN in the DFT code relaxed the atoms without spin, in a cell whose volume the potential had set, and HSE06 was run on the result. A gap lies between a cell's highest filled and lowest empty levels at Γ, so tail and defect states count. The formation energy is from the elements' crystals and O₂ and N₂ molecules, with no correction. The quench is many orders of magnitude faster than any real melt's, and the glass has no hydrogen or pores, so a deposited film may be denser or lighter. This composition may crystallise or unmix when it is really melted.", "check_against_measurements": "None of these values has been checked against measurements.", "atoms_in_the_cell": {"Al": 14, "O": 53, "Si": 6, "Ta": 8}, "shows_crystalline_order": false, "formation_energy_ev_per_atom": -3.006, "r2scan_gap_ev": 3.693, "hse06_gap_ev": 4.871, "relaxation": {"converged": true, "steps": 8, "energy_change_ev": -0.204, "largest_force_left_ev_per_angstrom": 0.026}, "structure_from_the_learned_potential": {"cubic_cell_side_angstrom": 10.427, "positions_angstrom": {"Al": [[1.999, 10.297, 6.554], [7.079, 0.342, 5.947], [2.024, 0.347, 1.335], [3.09, 1.646, 9.228], [7.821, 3.503, 4.742], [0.307, 7.392, 7.256], [3.468, 6.356, 9.84], [1.442, 4.401, 8.534], [9.152, 4.304, 7.489], [4.414, 2.154, 6.855], [6.11, 8.46, 4.682], [2.368, 9.056, 9.112], [8.701, 9.404, 8.58], [1.612, 2.535, 5.753]], "O": [[7.025, 6.496, 7.548], [2.927, 1.14, 7.461], [9.782, 2.698, 7.508], [0.981, 4.353, 2.195], [5.239, 6.687, 9.435], [7.373, 9.857, 4.346], [9.695, 8.874, 3.459], [7.016, 6.985, 4.893], [0.612, 2.746, 4.369], [3.945, 2.299, 0.456], [1.662, 6.686, 6.39], [3.285, 2.238, 5.184], [4.618, 8.525, 3.852], [2.429, 0.167, 10.012], [0.908, 5.033, 10.238], [4.81, 2.223, 8.671], [3.212, 10.293, 2.486], [3.469, 5.357, 4.574], [8.626, 0.081, 7.08], [9.883, 8.018, 8.873], [5.797, 1.4, 6.22], [7.776, 9.776, 1.716], [9.088, 1.034, 2.843], [5.875, 4.168, 10.313], [9.029, 0.229, 9.744], [2.944, 5.414, 8.459], [7.071, 8.85, 8.817], [4.532, 6.954, 6.727], [3.577, 3.449, 2.647], [1.908, 8.165, 3.235], [3.424, 5.274, 0.747], [10.347, 5.508, 8.065], [6.599, 1.664, 0.243], [8.35, 1.895, 5.484], [2.703, 9.802, 5.106], [2.066, 7.511, 9.899], [8.44, 6.113, 10.306], [0.667, 9.698, 1.421], [9.229, 7.367, 6.351], [2.012, 3.013, 9.521], [1.368, 9.05, 7.621], [8.339, 4.841, 5.941], [0.036, 7.197, 1.548], [1.418, 1.966, 1.612], [7.743, 4.145, 8.476], [9.268, 2.628, 0.9], [6.163, 3.601, 4.212], [4.053, 9.002, 8.588], [4.451, 3.963, 6.492], [6.137, 9.166, 6.334], [1.743, 3.919, 6.808], [8.775, 3.831, 3.345], [0.613, 0.983, 6.194]], "Si": [[8.521, 9.953, 3.157], [3.149, 9.207, 3.687], [5.379, 2.626, 10.166], [0.523, 8.485, 2.453], [7.913, 6.491, 6.114], [9.497, 1.425, 6.587]], "Ta": [[5.554, 8.156, 7.921], [3.208, 5.646, 6.471], [10.266, 2.929, 2.678], [6.907, 5.499, 9.383], [2.402, 3.737, 1.049], [10.347, 6.608, 10.211], [4.295, 3.673, 4.327], [8.303, 1.034, 0.788]]}}, "structure_relaxed_by_dft": {"cubic_cell_side_angstrom": 10.427, "positions_angstrom": {"Al": [[2.004, 10.319, 6.569], [7.075, 0.332, 5.935], [2.029, 0.337, 1.363], [3.104, 1.645, 9.257], [7.83, 3.523, 4.733], [0.3, 7.367, 7.231], [3.459, 6.339, 9.818], [1.461, 4.395, 8.522], [9.148, 4.329, 7.489], [4.42, 2.158, 6.859], [6.083, 8.444, 4.697], [2.356, 9.069, 9.123], [8.711, 9.402, 8.604], [1.609, 2.566, 5.708]], "O": [[7.062, 6.524, 7.579], [2.945, 1.144, 7.487], [9.745, 2.714, 7.532], [0.964, 4.35, 2.175], [5.227, 6.695, 9.425], [7.356, 9.849, 4.327], [9.663, 8.858, 3.454], [6.98, 6.964, 4.899], [0.599, 2.712, 4.334], [3.975, 2.284, 0.47], [1.689, 6.718, 6.375], [3.284, 2.241, 5.179], [4.595, 8.467, 3.87], [2.445, 0.164, 10.036], [0.869, 5.056, 10.201], [4.815, 2.233, 8.672], [3.199, 10.259, 2.519], [3.506, 5.351, 4.562], [8.633, 0.078, 7.081], [9.872, 8.002, 8.843], [5.792, 1.397, 6.191], [7.771, 9.766, 1.683], [9.087, 1.017, 2.799], [5.895, 4.176, 10.302], [9.109, 0.232, 9.735], [2.957, 5.406, 8.429], [7.065, 8.895, 8.834], [4.535, 6.968, 6.743], [3.576, 3.451, 2.672], [1.876, 8.149, 3.292], [3.381, 5.253, 0.717], [10.35, 5.527, 8.04], [6.607, 1.661, 0.211], [8.353, 1.9, 5.484], [2.718, 9.791, 5.141], [2.035, 7.5, 9.88], [8.428, 6.127, 10.299], [0.677, 9.673, 1.44], [9.231, 7.395, 6.304], [2.045, 3.037, 9.542], [1.366, 9.077, 7.635], [8.337, 4.857, 5.948], [0.035, 7.19, 1.547], [1.426, 1.956, 1.631], [7.717, 4.166, 8.46], [9.271, 2.592, 0.885], [6.175, 3.602, 4.236], [4.056, 8.996, 8.603], [4.454, 3.967, 6.477], [6.131, 9.162, 6.35], [1.735, 3.93, 6.789], [8.775, 3.834, 3.335], [0.612, 1.018, 6.215]], "Si": [[8.499, 9.938, 3.123], [3.142, 9.178, 3.713], [5.392, 2.628, 10.159], [0.516, 8.475, 2.486], [7.91, 6.505, 6.106], [9.489, 1.44, 6.6]], "Ta": [[5.561, 8.166, 7.949], [3.221, 5.663, 6.448], [10.25, 2.929, 2.655], [6.912, 5.509, 9.382], [2.436, 3.7, 1.12], [10.347, 6.625, 10.22], [4.322, 3.667, 4.367], [8.306, 1.018, 0.758]]}}, "run_times": ["a learned potential's quench at 7 K/ps in LAMMPS, 4 melts to a run, 4 runs (397 to 403 atoms): 3,357 to 3,594 s each on 4 vCPUs (AMD EPYC).", "a learned potential's quench of 6 small cells in LAMMPS (78 atoms): 270 s on 4 vCPUs (AMD EPYC).", "r²SCAN relaxation, 6 runs (78 to 84 atoms): 20 to 110 s each on 16 vCPUs (AMD EPYC).", "r²SCAN single point, 6 runs (78 to 84 atoms): 7 to 10 s each on 16 vCPUs (AMD EPYC).", "HSE06 single point, 6 runs (78 to 84 atoms): 13 to 26 s each on 16 vCPUs (AMD EPYC)."]}